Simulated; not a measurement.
{"series": "Local modes of C_Si–N_C in 3C-SiC, by charge", "what_changes": "the charge", "about": "These values are gathered from the members' own records, and the series may have further members that aren't given here. A pair of members is compared in the methods that have both. The methods disagree on it if two put it in opposite orders, each by more than any stated margin, and it's otherwise too close to tell if one is within that margin. Signs are counted likewise. A percentage is null where the mean size is within the margin. Agreement between methods doesn't show that they're right.", "quantities": [{"quantity": "the harmonic wavenumber of the highest local vibrational mode of the defect's light atoms and their neighbours, in cm⁻¹", "methods_and_checks": ["Plane-wave PAW DFT in VASP, by finite displacements, in cells of 64 to 224 sites. Each method relaxes the defect itself, on one fixed lattice. A mode counts as local only outside the host's phonon bands, so a defect with none may still vibrate faster than one whose mode lies in a gap between them. Another method's value is for the mode that is highest in r²SCAN, though it may not be that method's own highest. It's r²SCAN's value times their ratio, which may be from a smaller cell or fewer k-points. A small v is a vacancy. For modes of heavier atoms, r²SCAN passed a check against 45 measured lines in semiconductors, with none in an oxide. It found no mode for one. Its harmonic values of the rest were 2.0% off on average and 9% at worst, and its changes between defects in one host were 8% off, with the right sign in 269 of the 270 that were over 3%. HSE06 was about 2% off, and PBEsol and RPBE 3 to 4% too low."], "members": [{"member": "0", "note": "In r²SCAN it lies in the gap between the host's phonon bands, from 644 to 743 cm⁻¹. It's mostly a motion of the atoms about the light ones.", "r²SCAN": 717.0, "HSE06": 723.0, "PBEsol": 698.0, "RPBE": 706.0}, {"member": "+1", "note": "In r²SCAN it lies 3% above the host's phonon bands, but so near them that the longest longitudinal optical waves, which the cell lacks, may reach it. The light atom with the largest share is C (49%), which is nearest to C at 1.53 Å and C at 1.54 Å.", "r²SCAN": 993.0, "HSE06": 1025.0, "PBEsol": 1008.0, "RPBE": 997.0}], "agreement": {"margin": 10.0, "all methods": {"on_each_member's_sign": {"agree": 2, "disagree": 0}, "on_each_pair's_order": {"agree": 1, "disagree": 0}}, "HSE06 against r²SCAN": {"on_each_member's_sign": {"agree": 2, "disagree": 0}, "on_each_pair's_order": {"agree": 1, "disagree": 0}, "mean_difference": 19.0, "mean_absolute_difference_as_percent_of_the_mean_size": 2.2, "mean_absolute_difference_in_changes_between_members_as_percent_of_their_mean_size": 9.4}, "PBEsol against r²SCAN": {"on_each_member's_sign": {"agree": 2, "disagree": 0}, "on_each_pair's_order": {"agree": 1, "disagree": 0}, "mean_difference": -2.0, "mean_absolute_difference_as_percent_of_the_mean_size": 2.0, "mean_absolute_difference_in_changes_between_members_as_percent_of_their_mean_size": 12.3}, "RPBE against r²SCAN": {"on_each_member's_sign": {"agree": 2, "disagree": 0}, "on_each_pair's_order": {"agree": 1, "disagree": 0}, "mean_difference": -3.5, "mean_absolute_difference_as_percent_of_the_mean_size": 0.9, "mean_absolute_difference_in_changes_between_members_as_percent_of_their_mean_size": 5.4}}}]}